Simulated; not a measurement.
{"formula": "SnIrS", "space_group": "P2_1/c", "property": "lattice thermal conductivity", "of": {"temperature_K": 600}, "method": {"name": "the phonons' Boltzmann equation with three-phonon, four-phonon and isotope scattering, and wave-like tunnelling between branches, on forces from r²SCAN", "program": "The DFT code, phono3py 4.13 and FourPhonon 1.3, with our own scripts for the force constants", "known_error": "In our test of r²SCAN near 300 K on 44 crystals that are bonded in three dimensions, it lay typically 13% above single crystals' measured values and 50% above polycrystals', and one in ten was off by a factor of 2."}, "notes": ["The crystal is taken as perfectly ordered, and any mixing of its elements on one kind of site, as in a solid solution, would usually lower the conductivity, and greatly if their masses differ widely.", "The conductivity is a mean over directions, for the perfect lattice as it is at 0 K, whether or not that survives to this temperature.", "The force constants were fitted to the forces in 118 randomly displaced supercells, with Born charges found by perturbation theory with r²SCAN.", "The strongest bonds set the cubic forces' share, which says little of a loosely held atom.", "The carriers' medians are weighted by the heat that each mode carries, and that of the free path needn't be the product of the other two. These medians follow whichever modes still carry the heat, so more scattering can raise them.", "Branches are counted from the lowest at each wavevector.", "The phonons' mesh has 729 wavevectors, and a listed mode's share of the heat is that of all its equivalent wavevectors together. The modes nearest Γ also stand for the longer waves that the mesh misses, so their shares, and those of the lowest frequencies, depend on the mesh.", "Tunnelling between branches is in the conductivity, and is left out of the shares of the heat and of the medians.", "Wavevectors q are in the reciprocal axes of the conventional cell.", "The values leave out spin–orbit coupling."], "caution": "The crystal's structure or ground state is in some doubt; see the notes after the results.", "values": {"conductivity_W_per_m_K": 4.8, "conductivity_by_axis_W_per_m_K": {"a": 4.4, "b": 5.3, "c": 4.8}, "principal_conductivities_W_per_m_K": [4.3, 4.9, 5.3], "isotopically_pure_conductivity_W_per_m_K": 4.9, "conductivity_in_100_nm_grains_W_per_m_K": 3.1, "conductivity_by_axis_within_one_100_nm_grain_W_per_m_K": {"a": 2.7, "b": 3.5, "c": 3.1}, "frequency_below_which_heat_is_carried_in_100_nm_grains_cm-1": {"50%": 62, "90%": 109}, "percent_of_heat_by_the_lowest_three_branches_in_100_nm_grains": 70, "lattice_thermal_diffusivity_mm2_per_s": 2.3, "isochoric_heat_capacity_MJ_per_m3_K": 2.13, "heat_carriers": {"median_free_path_nm": 41, "median_speed_km_per_s": 2.3, "median_lifetime_ps": 16, "percent_of_heat_capacity_that_carries_half_the_heat": 0.98}, "frequency_below_which_heat_is_carried_cm-1": {"50%": 50, "90%": 101}, "percent_of_heat_by_frequency_cm-1": {"0 to 20": 8, "20 to 40": 29, "40 to 60": 26, "60 to 80": 17, "80 to 100": 10, "100 to 120": 7, "over 120": 4}, "percent_of_heat_by_branch": {"1": 30, "2": 24, "3": 25, "4": 4, "5": 3, "6": 3, "7 to 36": 11}, "modes_that_carry_the_most_heat": [{"branch": 3, "at": "q = (1/9, 0, 0)", "equivalent_wavevectors": 2, "frequency_cm-1": 28, "speed_km_per_s": 4.2, "lifetime_ps": 68, "percent_of_heat": 2.4}, {"branch": 3, "at": "q = (0, 0, 1/9)", "equivalent_wavevectors": 2, "frequency_cm-1": 30, "speed_km_per_s": 4.7, "lifetime_ps": 58, "percent_of_heat": 2.4}, {"branch": 3, "at": "q = (0, 1/9, 0)", "equivalent_wavevectors": 2, "frequency_cm-1": 31, "speed_km_per_s": 5.0, "lifetime_ps": 43, "percent_of_heat": 2.1}, {"branch": 3, "at": "q = (1/9, 1/9, 0)", "equivalent_wavevectors": 4, "frequency_cm-1": 40, "speed_km_per_s": 4.4, "lifetime_ps": 30, "percent_of_heat": 1.9}, {"branch": 2, "at": "q = (1/9, 1/9, −1/9)", "equivalent_wavevectors": 4, "frequency_cm-1": 25, "speed_km_per_s": 2.7, "lifetime_ps": 80, "percent_of_heat": 1.9}, {"branch": 1, "at": "q = (1/9, 0, 0)", "equivalent_wavevectors": 2, "frequency_cm-1": 15, "speed_km_per_s": 2.3, "lifetime_ps": 150, "percent_of_heat": 1.6}, {"branch": 3, "at": "q = (0, 1/9, 1/9)", "equivalent_wavevectors": 4, "frequency_cm-1": 41, "speed_km_per_s": 4.6, "lifetime_ps": 24, "percent_of_heat": 1.6}, {"branch": 1, "at": "q = (0, 0, 1/9)", "equivalent_wavevectors": 2, "frequency_cm-1": 15, "speed_km_per_s": 2.3, "lifetime_ps": 160, "percent_of_heat": 1.6}], "heat_capacity_weighted_anharmonic_linewidth_percent_of_frequency": 1.3, "cubic_forces_at_classical_thermal_displacements_percent_of_harmonic": 21, "four_phonon_percent_of_heat_carrying_phonons_scattering": 6, "tunnelling_percent_of_conductivity": 2}, "structure": {"cell": {"a": 6.211, "b": 6.248, "c": 6.449, "beta": 114.25}, "sites": [["Sn", "4e", 0.1676, 0.1368, 0.3192], ["Ir", "4e", 0.2527, 0.5135, 0.2148], ["S", "4e", 0.3457, 0.6226, 0.6179]], "relaxed_in": "r²SCAN", "starting_structure": "a guess, made by putting other elements into a known structure and scaling its cell"}, "ground_state": {"method": "r²SCAN", "program": "dft", "energy_above_hull_meV_per_atom": 110, "magnetic_order": "none"}, "notes_on_the_results": {"notes": ["The direction of the lowest principal value lies 9° from the normal to b and c.", "The conductivity would be 7% higher without four-phonon scattering, and 1% lower in the relaxation-time approximation.", "Our own correction for the longest sound waves, which phono3py's mesh samples poorly, gives 12% of the conductivity.", "The grains' walls are taken to scatter every phonon. The conductivity in grains includes 0.10 W/(m K) of tunnelling, which was calculated again with the walls' scattering added to the modes' widths. The values by axis within one grain include tunnelling.", "By the fitted force constants, the lowest optical mode at Γ is 81 cm⁻¹, with 55% of its kinetic energy on Sn and 40% on Ir; and the lowest mode of the waves that double the cell, at q = (0, 0, 1/2), is 56 cm⁻¹, moving the atoms mostly along a, with 59% of its kinetic energy on Ir and 35% on Sn. A mode can be low because its atoms are heavy, so these shares needn't show which atom is held most loosely.", "A separate calculation of its harmonic spectrum, by frozen waves, found no imaginary mode at its own wavevectors.", "The remaining notes are on the crystal's structure and ground state.", "The crystal lies 110 meV per atom above another structure of this formula, one from our own calculations in space group P2_1/c too but with its atoms arranged differently.", "In r²SCAN, a gap as narrow as this crystal's is often half the real one, or less."]}, "run_times": {"this_property": ["Drawing of randomly displaced supercells: 1 s on 4 vCPUs (AMD EPYC).", "r²SCAN single point, 122 runs: from 10 s (36 atoms, 24 k-points) to 65 s (60 atoms, 36 k-points) on 16 vCPUs, summing to 52 min.", "r²SCAN DFPT permittivity and Born charges with their ground state (12 atoms, 5×5×5 k-mesh, 7×7×7 k-mesh for the density and further k-points of its own for the field's response): 2.4 min on 16 vCPUs (AMD EPYC).", "phono3py and FourPhonon, phonon Boltzmann transport with three-phonon scattering and randomly sampled four-phonon processes, after a fit of force constants to given forces (12 atoms, 729 three-phonon q-points): 9.0 min on 16 vCPUs (AMD EPYC).", "Together these used 17 vCPU-hours."]}}